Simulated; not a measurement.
{"property": "segregation of a dopant, solute or vacancy to a planar fault", "host": "GaN", "host_structure": "wurtzite", "fault": "I2 stacking fault on (0 0 0 1)", "guest": "Zr on a site of Ga, at a charge of +1", "series": ["Guests on sites of Ga at the I2 stacking fault on (0 0 0 1) in wurtzite GaN"], "definition": "A segregation energy is that of the cell with the guest at a site, less that with it at the reference, 12.6 Å from the fault's middle. A negative one means that the fault binds the guest. The cell has a uniform background of opposite charge, and no free carriers. The record is for this charge alone, which needn't be the stable one. The fault is polar: in r²SCAN an electron's potential energy steps by −0.191 eV across it, as the height rises towards the cation face. So a positive guest lies 0.191 eV higher anywhere above the fault, until free carriers screen the step. Its energies are shifted to count from the crystal on the other side, with the repeated cell's own field taken out. Every method takes r²SCAN's step, so they agree more than they otherwise would.", "method": "r²SCAN, with plane waves and PAW, in a fixed periodic cell of 240 sites, in which the faults lie 26 Å apart and the guest 11.0 Å from its images. The learned potential PET-MAD, which knows no charge, relaxed 24 starts, with the guest or its neighbours pushed off each site. r²SCAN relaxed every atom, from each ideal site, shaken and without symmetry. The plane waves faded out smoothly about a cutoff of 510 eV, with Gaussian smearing of 0.01 eV, and energies are taken to zero width. The k-mesh was 2×2×1, shifted off Γ. The DFT code's search for lower electronic states ran on each final structure, and included magnetic ones. HSE06 and PBEsol repeated the main sites as single points on r²SCAN's structures, at 480 and 480 eV. The structures were scaled by 1.000 for PBEsol, which brings the pure host to that functional's own volume. There is no spin–orbit coupling, and no vibration or temperature. Neighbours are listed out to 2.37 Å, or to 1.22 times the nearest one's distance if that is more.", "known_errors": "No segregation energy has been checked against a measurement. Wider or longer cells moved ten guests' energies by 0.003 eV (3%) on average, and at most by 0.019. A search with about three times the starts, and harder shakes, changed one of 32 cases drawn at random by over 0.01 eV: an interstitial H, by 0.08. None of those guests had a lone pair.", "segregation_energy_on_the_site_nearest_the_fault's_middle_eV": {"r2SCAN": 0.235, "HSE06": 0.228, "PBEsol": 0.229}, "agreement": "The methods agree on the sign. They span 0.007, or 3% of their mean size.", "lowest_site_near_the_fault": {"height_ang": -4.87, "segregation_energy_eV": {"r2SCAN": 0.009, "HSE06": 0.002, "PBEsol": 0.013}}, "sites": [{"height_ang": 0.32, "segregation_energy_eV": {"r2SCAN": 0.235, "HSE06": 0.228, "PBEsol": 0.229}, "r2SCAN": {"without_the_guest": {"stacking": "cubic", "neighbours_ang": "3 N at 1.947, 1 N at 1.954", "bader_charge_e": 1.66}, "neighbours_ang": "3 N at 2.050, 1 N at 2.058", "move_off_the_site_ang": 0.01, "bader_charge_e": 2.3, "gap_on_a_mesh_that_misses_the_band_edges_eV": 2.8}}, {"height_ang": -2.28, "segregation_energy_eV": {"r2SCAN": 0.045, "HSE06": 0.037, "PBEsol": 0.054}, "r2SCAN": {"without_the_guest": {"stacking": "cubic", "neighbours_ang": "3 N at 1.946, 1 N at 1.954", "bader_charge_e": 1.66}, "neighbours_ang": "3 N at 2.051, 1 N at 2.070", "move_off_the_site_ang": 0.06, "bader_charge_e": 2.31, "gap_on_a_mesh_that_misses_the_band_edges_eV": 2.85}}, {"height_ang": 2.92, "segregation_energy_eV": {"r2SCAN": 0.299}, "r2SCAN": {"without_the_guest": {"stacking": "hexagonal", "neighbours_ang": "3 N at 1.947, 1 N at 1.952", "bader_charge_e": 1.66}, "neighbours_ang": "4 N at 2.051", "move_off_the_site_ang": 0.01, "bader_charge_e": 2.3, "gap_on_a_mesh_that_misses_the_band_edges_eV": 2.78}}, {"height_ang": -4.87, "segregation_energy_eV": {"r2SCAN": 0.009, "HSE06": 0.002, "PBEsol": 0.013}, "r2SCAN": {"without_the_guest": {"stacking": "hexagonal", "neighbours_ang": "3 N at 1.947, 1 N at 1.952", "bader_charge_e": 1.67}, "neighbours_ang": "3 N at 2.052, 1 N at 2.062", "move_off_the_site_ang": 0.06, "bader_charge_e": 2.32, "gap_on_a_mesh_that_misses_the_band_edges_eV": 2.9}}, {"height_ang": 10.69, "segregation_energy_eV": {"r2SCAN": 0.191}, "r2SCAN": {"without_the_guest": {"stacking": "hexagonal", "neighbours_ang": "3 N at 1.946, 1 N at 1.952", "bader_charge_e": 1.67}, "neighbours_ang": "3 N at 2.052, 1 N at 2.061", "move_off_the_site_ang": 0.06, "bader_charge_e": 2.32, "gap_on_a_mesh_that_misses_the_band_edges_eV": 2.85}}, {"height_ang": -12.64, "role": "the reference", "stands_at_eV": 0.0, "r2SCAN": {"without_the_guest": {"stacking": "hexagonal", "neighbours_ang": "3 N at 1.946, 1 N at 1.952", "bader_charge_e": 1.67}, "neighbours_ang": "3 N at 2.052, 1 N at 2.061", "move_off_the_site_ang": 0.06, "bader_charge_e": 2.32, "gap_on_a_mesh_that_misses_the_band_edges_eV": 2.9}}], "clean_fault_r2SCAN": {"energy_mJ_per_m2": 52.3, "expansion_along_the_normal_ang": 0.009, "volume_for_each_site_ang3": 11.38}, "perfect_crystal_r2SCAN": {"space_group": "P6_3mc (186)", "unstrained_cell_to_which_the_indices_refer": {"a_ang": 3.184, "b_ang": 3.184, "c_ang": 5.184, "alpha": 90.0, "beta": 90.0, "gamma": 120.0}, "bulk_modulus_at_fixed_shape_and_sites_GPa": 197, "unstrained_gap_eV": 2.37}, "structures_r2SCAN": {"about": "The atoms are those nearest the guest, in Å from it, with z along the fault's normal.", "cell_ang": [[9.551, -5.514, 0.0], [0.0, 11.029, 0.0], [-1.592, -0.919, 25.93]], "at_a_height_of_0.32_ang": ["Zr 0.000 0.000 0.000", "N -1.677 -0.968 -0.675", "N 0.000 1.936 -0.675", "N 1.677 -0.968 -0.675", "N 0.000 0.000 2.058", "Ga 1.624 2.805 0.008", "Ga 3.241 0.004 0.008", "Ga -1.617 -2.808 0.008", "Ga 1.617 -2.808 0.008", "Ga -3.241 0.004 0.008", "Ga -1.623 2.805 0.008", "Ga -1.619 -0.934 -2.656", "Ga 0.000 1.869 -2.656", "Ga 1.619 -0.934 -2.656", "Ga 1.626 0.939 2.654", "Ga 0.000 -1.878 2.654", "Ga -1.626 0.939 2.654"], "at_the_reference": ["Zr 0.000 0.000 0.000", "N -1.693 -0.977 -0.626", "N 1.693 -0.977 -0.626", "N 0.000 1.954 -0.626", "N 0.000 0.000 2.061", "N 0.000 0.000 -3.129", "Ga -1.632 -0.942 -2.597", "Ga 1.632 -0.942 -2.597", "Ga 0.000 1.884 -2.597", "Ga 1.623 2.810 0.057", "Ga 3.246 0.000 0.057", "Ga -1.622 -2.811 0.057", "Ga 1.622 -2.811 0.057", "Ga -3.245 0.000 0.057", "Ga -1.623 2.810 0.057", "Ga -1.622 -0.937 2.685", "Ga 1.622 -0.937 2.685", "Ga 0.000 1.873 2.685"]}, "run_times": ["r²SCAN relaxation of the perfect crystal, in the DFT code (4 atoms): 12 s on 8 vCPUs (AMD EPYC).", "r²SCAN relaxation of a fault, with single points of it and of the perfect crystal, in the DFT code, 2 runs (20 to 40 atoms): 42 to 134 s each on 16 vCPUs (AMD EPYC).", "a search of a guest's sites and forms on the learned potential PET-MAD (240 atoms): 155 s on 16 vCPUs (AMD EPYC).", "r²SCAN runs of the wide cell without a guest, in the DFT code, 2 runs (240 atoms): 52 to 125 s each on 16 vCPUs (AMD EPYC, Intel Xeon).", "r²SCAN relaxation and single point of a guest at one site, in the DFT code, 6 runs (240 atoms): 552 to 1,515 s each on 16 vCPUs (Intel Xeon).", "HSE06 single points on r²SCAN's structures, in the DFT code (240 atoms): 5,106 s on 32 vCPUs (AMD EPYC 9755).", "PBEsol search for the perfect crystal's volume, in the DFT code (4 atoms): 4 s on 8 vCPUs (AMD EPYC).", "PBEsol single points on r²SCAN's structures, in the DFT code, 4 runs (240 atoms): 147 to 299 s each on 16 vCPUs (AMD EPYC)."]}